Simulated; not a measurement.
{"formula": "MgGa4", "space_group": "I4/mmm", "property": "plasma frequency and Fermi velocity", "method": {"name": "r²SCAN", "program": "The DFT code and BoltzTraP2 26.3.1", "known_error": "In our tests on 28 metals, its plasma frequencies missed the measured ones by 13% in the median and were mostly too high, most of all in the magnets Fe and FeSn, at 1.7 and 2.6 times the measured."}, "notes": ["BoltzTraP2 interpolated the bands from 1237 irreducible k-points. The sums over the Fermi surface are at 300 K, without spin–orbit coupling. The plasma frequency is Drude's, unscreened. All electrons are taken to have one mean free path λ, which isn't calculated. Correlations that make electrons heavier are left out."], "structure": {"cell": {"a": 4.172, "c": 10.983}, "sites": [["Mg", "2a", 0, 0, 0], ["Ga", "4d", 0, 0.5, 0.25], ["Ga", "4e", 0, 0, 0.3905]], "relaxed_in": "r²SCAN", "starting_structure": "a guess, made by putting other elements into another crystal's structure, and relaxing or resizing it with learned potentials"}, "values": {"plasma_frequency_eV": 7.04, "rms_fermi_velocity_1e5_m_per_s": 10.9, "resistivity_times_mean_free_path_1e-16_ohm_m2": 11.3, "lowest_plasma_frequency_eV": 5.0, "highest_plasma_frequency_eV": 7.86, "resistivity_times_mean_free_path_along_best_axis_1e-16_ohm_m2": 9.25, "resistivity_times_mean_free_path_along_worst_axis_1e-16_ohm_m2": 20.7}, "ground_state": {"method": "r²SCAN", "program": "dft", "energy_above_hull_meV_per_atom": 94, "magnetic_order": "none"}, "notes_on_the_results": {"notes": ["The plasma frequency is 7.86 eV in the ab plane and 5.00 along c, with a root mean square of 7.04. On their own k-mesh, these sums have 0.30 states per eV and atom at the Fermi level.", "The resistivity times λ is 9.25 × 10⁻¹⁶ Ω m² in the ab plane and 20.7 along c, with a harmonic mean of 11.3."]}, "run_times": {"this_property": ["r²SCAN single point with band energies, 5 runs (5 atoms, 512 k-points): from 12 s (bands at 89 k-points) to 28 s (bands at 320 k-points) on 4 vCPUs (Intel Xeon), summing to 1.7 min.", "r²SCAN single point with band energies, 2 runs (5 atoms, 512 k-points): 8 s (bands at 1,237 k-points) and 13 s (bands at 525 k-points) on 16 vCPUs (Intel Xeon).", "BoltzTraP2, band interpolation and Boltzmann transport, 4 runs (5 atoms, 5 bands): from 9 s (89 irreducible k-points) to 19 s (1,237 irreducible k-points) on 4 vCPUs (AMD EPYC), summing to 50 s.", "Together these used 16 vCPU-minutes."]}}